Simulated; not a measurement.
{"material": "P6₃/mmc TaS₂(0001) on Fm-3m BaSe(100)", "family": "metals on semiconductors and insulators", "design": {"substrate": "BaSe", "film": "TaS2", "fit": 1}, "method": "One abrupt interface between two stoichiometric slabs in vacuum, at 0 K, with the film strained to the substrate. Each crystal was relaxed beforehand in r²SCAN+rVV10 in VASP. The learned potential PET-MAD ranked its faces and endings, and with D3 chose the arrangement, and but for a ferromagnet set the film's thinning and inner displacements and each slab's far face, which DFT holds as they are. r²SCAN+rVV10 in our DFT code (PAW, 480 eV, dipole correction) relaxed up to 6 Å on each side of the interface, and the same atoms of each slab alone, for up to three pairs of endings. The values are those of the pair with the highest work of separation less what its two cuts cost in the potential. Band edges are those of the unstrained bulk crystals in HSE06, plus any spin–orbit shift from r²SCAN in VASP, lined up by the atoms' potentials in each slab's middle, and followed to the interface along any field there.", "check_against_measurements": {"summary": "The barriers were compared with published measurements on 249 pairs, whatever face was measured and with a pair's two barriers related by its measured gap, and were 0.45 eV off for electrons and 0.53 for holes (root mean square), with the largest misses on wide gaps. Their differences between two substrates under one metal beat predicting none, though for electrons only narrowly without the gaps of over 5 eV, but those between two metals on one substrate didn't: they were 0.44 eV off against 0.38, though 70% of those measured at 0.2 eV or more had the right sign. The works were compared with those of 62 pairs, mostly from liquid drops on ceramics or glass and then raised by 28% (the median by which the solid metals' calculated surface energies exceed their liquids' measured surface tensions), and were 0.76 J/m² too high on average, most of all on nitrides, SiC and diamond, and their differences were worse than predicting none (1.04 against 0.54 J/m²). The dipole is unchecked. Where two metals' barriers were calculated to differ by 0.65 eV or more, the measured difference was typically a third of that, so a ranking of metals is the calculation's, and may not hold in real contacts. The 25 electron barriers that were calculated at 0.6 eV or less, with 1.5 eV or more for holes, were 0.5 eV too low on average. About a fifth of the library was added after this comparison: most of its magnets, ordered alloys and semimetals, every crystal of over 24 atoms, and those with Pr, Nd or a noble gas. Eleven electron barriers with those metals, seven of them Cr's, were then 0.77 eV off, or 0.43 without Cr on BN, which was 2.2 eV too low. Three more were stopped unfinished.", "properties": {"electron barrier": {"bar": "missed, with an error in a change of substrate of 0.63 eV, against a bar of 0.40 and 1.31 for predicting no change", "least_change_taken_as_resolved": "0.65 eV"}, "hole barrier": {"bar": "missed, with an error in a change of substrate of 0.80 eV, against a bar of 0.40 and 1.71 for predicting no change", "least_change_taken_as_resolved": "0.8 eV"}}, "failed": {"a barrier's change between two metals on one substrate": "an error of 0.44 eV, against a bar of 0.40 and 0.38 for predicting no change", "work of separation": "an error in a change of 1.04 J/m², against a bar of 0.45 and 0.54 for predicting no change"}}, "known_limit": "Against measurements of liquid metals on crystals with a gap, this method's works of separation did worse than predicting no change. They are those of ideal, clean faces, and can be many times the measured ones, above all on diamond, SiC and nitrides. Our DFT code often warns that a k-mesh, which is shifted off Γ, lacks the crystal's symmetry. For 107 bulk crystals with that warning, the HSE06 gaps were within 0.1 eV of VASP's. Its effect on the slabs is untested.", "warnings": ["Nothing tests whether the two crystals would react, or whether this interface could be grown. Other faces, endings or oxygen contents can give very different values."], "substrate": {"formula": "BaSe", "space_group": "Fm-3m", "lattice_lengths_A": [6.609, 6.609, 6.609], "face": "(100)", "cells_in_the_ending": 1, "outer_planes_before_relaxing": "BaSe, BaSe at 3.3 Å", "hse06_gap_eV": 2.67, "spin_orbit_coupling_included": true, "bare_ionisation_energy_eV": 4.77, "bare_electron_affinity_eV": 2.1}, "film": {"formula": "TaS2", "space_group": "P6_3/mmc", "lattice_lengths_A": [3.322, 3.322, 12.152], "face": "(0001)", "cells_in_the_ending": 1, "outer_planes_before_relaxing": "S, Ta at 1.6 Å", "bare_work_function_eV": 6.05}, "fit": "12 cells of TaS₂(0001) on 5 of BaSe(100), with [11-20] along [001], in 109.2 Å² and 132 atoms; the film is strained by −0.5% and −4.3% in the plane and +2.2% along its normal", "values": {"electron_barrier_eV": 2.43, "hole_barrier_eV": 0.24, "work_of_separation_J_per_m2": 0.51, "shortest_distance_across_A": 3.26, "interface_dipole_eV": 1.52}, "standard_errors": {}, "definitions": {"electron_barrier_eV": "The substrate's conduction edge less the Fermi level.", "hole_barrier_eV": "The Fermi level less the substrate's valence edge.", "work_of_separation_J_per_m2": "The energy to part the interface into two relaxed slabs, with the film still strained.", "shortest_distance_across_A": "The shortest distance between an atom of the substrate and one of the film.", "interface_dipole_eV": "How far joining raises the film's levels against the substrate's, from where a common vacuum level puts them."}, "search": ["the learned potential PET-MAD, with D3's dispersion, relaxed 32 placings, and has a work of separation of 0.74 J/m² for this one", "BaSe ends, before relaxing and in one cell of its face, in BaSe, BaSe at 3.3 Å", "TaS₂ ends, before relaxing and in one cell of its face, in S, Ta at 1.6 Å"], "other_endings": [], "bonding": "shortest distance across 3.26 Å (S–Ba, the film's atom first); contacts within 1.17 times their covalent radii and 0.7 Å of both atoms' shortest: S–Ba 10.1 per nm² at 3.26–3.74 Å", "structure": {"cell_A": [[4.673, 4.673, 0.0], [-14.02, 9.347, 0.0], [0.0, 0.0, 43.2]], "symbols": "Ba Se Ba Se Ba Se Ba Se Ba Se Ba Se Ba Se Ba Se Ba Se Ba Se Ba Se Ba Se Ba Se Ba Se Ba Se Ba Se Ba Se Ba Se Ba Se Ba Se Ba Se Ba Se Ba Se Ba Se Ba Se Ba Se Ba Se Ba Se Ba Se Ba Se S Ta S S Ta S S Ta S S Ta S S Ta S S Ta S S Ta S S Ta S S Ta S S Ta S S Ta S S Ta S S Ta S S Ta S S Ta S S Ta S S Ta S S Ta S S Ta S S Ta S S Ta S S Ta S S Ta S S Ta S", "substrate_atoms": 60, "positions_from_the_learned_potential_A": [[-7.01, 11.69, 7.15], [-9.35, 9.35, 7.12], [-9.34, 9.35, 10.38], [-7.01, 11.69, 10.38], [-7.01, 11.68, 13.7], [-9.35, 9.35, 13.7], [-9.35, 9.35, 17.0], [-7.01, 11.68, 17.0], [-7.0, 11.66, 20.37], [-9.35, 9.35, 20.27], [-9.34, 9.32, 23.86], [-7.0, 11.66, 23.53], [-2.33, 7.01, 7.15], [-4.67, 4.68, 7.12], [-4.67, 4.68, 10.38], [-2.34, 7.02, 10.38], [-2.34, 7.01, 13.7], [-4.67, 4.67, 13.7], [-4.67, 4.67, 17.0], [-2.34, 7.01, 17.0], [-2.33, 7.0, 20.34], [-4.68, 4.68, 20.26], [-4.71, 4.71, 23.73], [-2.34, 7.01, 23.49], [-7.01, 7.01, 7.15], [-4.67, 9.35, 7.12], [-4.67, 9.35, 10.38], [-7.01, 7.02, 10.38], [-7.01, 7.01, 13.7], [-4.67, 9.35, 13.7], [-4.67, 9.35, 17.0], [-7.01, 7.01, 17.0], [-7.02, 7.01, 20.34], [-4.67, 9.34, 20.26], [-4.64, 9.31, 23.81], [-7.01, 7.01, 23.49], [2.34, 2.34, 7.15], [0.0, 0.01, 7.12], [0.0, 0.01, 10.38], [2.34, 2.34, 10.38], [-11.68, 11.68, 13.7], [0.0, 0.0, 13.7], [0.0, 0.0, 17.0], [-11.68, 11.68, 17.0], [2.33, 2.33, 20.34], [-9.34, 14.02, 20.26], [-9.33, 14.0, 23.68], [-11.68, 11.68, 23.49], [-2.33, 2.34, 7.15], [0.0, 4.68, 7.12], [0.0, 4.68, 10.38], [-2.34, 2.34, 10.38], [-2.34, 2.34, 13.7], [0.0, 4.67, 13.7], [0.0, 4.67, 17.0], [-2.34, 2.34, 17.0], [-2.34, 2.34, 20.37], [-0.0, 4.67, 20.27], [-0.02, 4.68, 23.91], [-2.35, 2.34, 23.53], [-3.05, 7.61, 36.08], [-4.36, 8.92, 34.49], [-3.05, 7.61, 32.92], [-2.49, 9.4, 29.87], [-4.28, 8.84, 28.3], [-2.47, 9.38, 26.7], [-5.39, 5.27, 36.08], [-6.7, 6.58, 34.49], [-5.39, 5.28, 32.92], [-4.83, 7.06, 29.88], [-6.63, 6.52, 28.29], [-4.81, 7.04, 26.7], [0.06, 6.83, 36.08], [-1.24, 8.14, 34.49], [0.07, 6.83, 32.92], [-4.07, 3.96, 29.92], [-1.19, 8.07, 28.34], [-4.0, 3.9, 26.79], [0.84, 3.72, 36.08], [-0.47, 5.02, 34.49], [0.84, 3.72, 32.92], [1.4, 5.51, 30.01], [-0.4, 4.96, 28.44], [1.43, 5.47, 26.86], [-2.27, 4.49, 36.08], [-3.58, 5.8, 34.49], [-2.27, 4.5, 32.92], [-1.73, 6.3, 29.95], [-3.51, 5.75, 28.34], [-1.66, 6.23, 26.8], [-1.5, 1.38, 36.08], [-2.8, 2.69, 34.49], [-1.49, 1.38, 32.92], [-0.94, 3.17, 30.01], [-2.73, 2.62, 28.41], [-0.89, 3.14, 26.86], [-10.06, 12.28, 36.08], [2.65, 4.24, 34.49], [-10.06, 12.29, 32.92], [4.55, 4.7, 30.02], [2.71, 4.17, 28.48], [4.52, 4.72, 26.89], [-12.4, 9.95, 36.08], [0.31, 1.91, 34.49], [-12.4, 9.95, 32.92], [2.2, 2.36, 30.06], [0.4, 1.85, 28.48], [2.19, 2.38, 26.92], [-6.95, 11.5, 36.08], [-8.25, 12.81, 34.49], [-6.94, 11.51, 32.92], [-11.03, 8.58, 29.99], [-8.17, 12.74, 28.43], [-11.07, 8.64, 26.83], [-6.17, 8.39, 36.08], [-7.48, 9.7, 34.49], [-6.17, 8.39, 32.92], [-5.58, 10.14, 29.91], [-7.41, 9.63, 28.37], [-5.62, 10.19, 26.77], [-9.28, 9.17, 36.08], [-10.59, 10.48, 34.49], [-9.28, 9.17, 32.92], [-8.69, 10.92, 29.99], [-10.52, 10.41, 28.46], [-8.74, 10.96, 26.83], [-8.51, 6.05, 36.08], [-9.81, 7.36, 34.49], [-8.5, 6.05, 32.92], [-7.91, 7.81, 29.92], [-9.74, 7.3, 28.37], [-7.96, 7.86, 26.77]], "relaxed_positions_A": [[-7.01, 11.69, 7.15], [-9.35, 9.35, 7.12], [-9.34, 9.35, 10.38], [-7.01, 11.69, 10.38], [-7.01, 11.68, 13.7], [-9.35, 9.35, 13.7], [-9.35, 9.35, 17.0], [-7.01, 11.68, 17.0], [-7.0, 11.67, 20.33], [-9.36, 9.35, 20.35], [-9.34, 9.32, 23.8], [-7.0, 11.66, 23.53], [-2.33, 7.01, 7.15], [-4.67, 4.68, 7.12], [-4.67, 4.68, 10.38], [-2.34, 7.02, 10.38], [-2.34, 7.01, 13.7], [-4.67, 4.67, 13.7], [-4.67, 4.67, 17.0], [-2.34, 7.01, 17.0], [-2.33, 7.0, 20.3], [-4.68, 4.68, 20.32], [-4.71, 4.71, 23.67], [-2.34, 7.01, 23.49], [-7.01, 7.01, 7.15], [-4.67, 9.35, 7.12], [-4.67, 9.35, 10.38], [-7.01, 7.02, 10.38], [-7.01, 7.01, 13.7], [-4.67, 9.35, 13.7], [-4.67, 9.35, 17.0], [-7.01, 7.01, 17.0], [-7.02, 7.02, 20.3], [-4.67, 9.34, 20.33], [-4.65, 9.31, 23.73], [-7.02, 7.02, 23.48], [2.34, 2.34, 7.15], [0.0, 0.01, 7.12], [0.0, 0.01, 10.38], [2.34, 2.34, 10.38], [-11.68, 11.68, 13.7], [0.0, 0.0, 13.7], [0.0, 0.0, 17.0], [-11.68, 11.68, 17.0], [2.33, 2.34, 20.31], [-9.35, 14.01, 20.3], [-9.34, 14.01, 23.59], [-11.69, 11.68, 23.54], [-2.33, 2.34, 7.15], [0.0, 4.68, 7.12], [0.0, 4.68, 10.38], [-2.34, 2.34, 10.38], [-2.34, 2.34, 13.7], [0.0, 4.67, 13.7], [0.0, 4.67, 17.0], [-2.34, 2.34, 17.0], [-2.35, 2.34, 20.32], [0.0, 4.67, 20.35], [-0.03, 4.69, 23.81], [-2.35, 2.34, 23.52], [-3.05, 7.62, 36.06], [-4.36, 8.93, 34.47], [-3.05, 7.62, 32.9], [-2.49, 9.39, 29.87], [-4.27, 8.84, 28.29], [-2.47, 9.38, 26.69], [-5.39, 5.28, 36.06], [-6.69, 6.59, 34.47], [-5.38, 5.29, 32.9], [-4.83, 7.05, 29.87], [-6.63, 6.52, 28.29], [-4.82, 7.03, 26.69], [0.07, 6.84, 36.06], [-1.24, 8.15, 34.47], [0.07, 6.84, 32.9], [-4.06, 3.95, 29.89], [-1.19, 8.07, 28.31], [-4.01, 3.9, 26.76], [0.84, 3.73, 36.06], [-0.46, 5.03, 34.47], [0.85, 3.73, 32.9], [1.41, 5.5, 29.98], [-0.38, 4.95, 28.39], [1.43, 5.48, 26.81], [-2.27, 4.5, 36.06], [-3.58, 5.81, 34.47], [-2.27, 4.51, 32.9], [-1.72, 6.29, 29.92], [-3.5, 5.75, 28.31], [-1.67, 6.23, 26.76], [-1.49, 1.39, 36.06], [-2.8, 2.7, 34.47], [-1.49, 1.39, 32.9], [-0.94, 3.16, 29.98], [-2.72, 2.61, 28.38], [-0.91, 3.13, 26.81], [-10.06, 12.29, 36.06], [2.65, 4.26, 34.47], [-10.06, 12.3, 32.9], [4.54, 4.7, 29.98], [2.71, 4.16, 28.43], [4.52, 4.72, 26.84], [-12.4, 9.96, 36.06], [0.32, 1.92, 34.47], [-12.39, 9.96, 32.9], [2.2, 2.36, 30.02], [0.4, 1.85, 28.43], [2.19, 2.38, 26.85], [-6.94, 11.52, 36.06], [-8.25, 12.82, 34.47], [-6.94, 11.52, 32.9], [-11.03, 8.58, 29.95], [-8.17, 12.75, 28.39], [-11.07, 8.63, 26.78], [-6.17, 8.4, 36.06], [-7.47, 9.71, 34.47], [-6.16, 8.4, 32.9], [-5.58, 10.14, 29.88], [-7.41, 9.63, 28.34], [-5.62, 10.18, 26.74], [-9.28, 9.18, 36.06], [-10.59, 10.49, 34.47], [-9.28, 9.18, 32.9], [-8.69, 10.93, 29.95], [-10.52, 10.41, 28.4], [-8.74, 10.96, 26.79], [-8.5, 6.06, 36.06], [-9.81, 7.37, 34.47], [-8.5, 6.06, 32.9], [-7.92, 7.81, 29.9], [-9.73, 7.3, 28.34], [-7.95, 7.84, 26.73]], "largest_force_eV_per_A": 0.073}, "run_times": ["structure search with the learned potential PET-MAD and D3 (132 atoms): 170 s on 16 vCPUs (AMD EPYC).", "r²SCAN+rVV10 potentials and edges of a bulk crystal in our DFT code (2 atoms): 7 s on 16 vCPUs (Intel Xeon).", "HSE06 band edges of a bulk crystal in our DFT code (2 atoms): 6 s on 16 vCPUs (AMD EPYC).", "r²SCAN+rVV10 relaxation of a slab in our DFT code, 3 runs (60 to 132 atoms): 51 to 1,120 s each on 16 vCPUs (AMD EPYC, Intel Xeon).", "r²SCAN+rVV10 single point of a slab in our DFT code, 3 runs (60 to 132 atoms): 39 to 343 s each on 16 vCPUs (AMD EPYC, Intel Xeon)."]}